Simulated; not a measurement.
{"subject": "Diffusion of the Si interstitial along the coincidence interface of tetragonal WSi2(110) with N-terminated TiN(111)", "series": ["Interstitials diffusing along the coincidence interface of tetragonal WSi2(110) with N-terminated TiN(111), in which the moving element changes", "Diffusion of the Si interstitial along interfaces of WSi2 (C11b), in which the liner or cap changes"], "method": "Plane-wave PAW r²SCAN, at a cutoff of 510 eV, with no spin–orbit coupling, zero-point energy, tunnelling or entropy. The periodic cell has 141 sites and one defect, 9.0 Å from its images. Its size is fixed, as are the atoms at its second interface, 14.3 Å away through the WSi2 and 9.5 Å on the other side. The perfect crystal's cell has 81 sites, and meshes that are about as dense. The perfect crystal's lowest form was also relaxed in r²SCAN in a cell of 432 sites. That changes its lowest energy by -0.65 eV in r²SCAN, -0.46 eV in PBEsol and -0.41 eV in RPBE, and the segregation energies count from there. The perfect crystal's barriers are still the smaller cell's. A learned potential proposed the defect's forms and the hops between them, some of several atoms at once, from 4.5 Å into the WSi2, where heights are negative, to 1.0 Å beyond the interface. An optimiser of ours then relaxed on r²SCAN's forces the forms that might be lowest, and the forms and saddles of the lowest routes, aiming at 0.03 eV/Å, on 6 k-points and with a Gaussian smearing of 0.25 eV. Those runs had no spin. Hops in which atoms pass from site to site in a ring round the cell, or that take an antisite about half its width from the rest of the defect, were left out. Each relaxed hop was traced from end to end, in steps that move no atom by more than about 1 Å, so a short one may have no points but its ends and its top. No frequencies were calculated. Each energy is a single point on 35 k-points, with a search for lower electronic states, extrapolated from a smearing of 0.15 eV. There the program solves a few k-points and interpolates to the rest, and the search's trials take a coarser mesh. The other methods are such single points on r²SCAN's deciding structures, on 35 k-points, scaled to their own volume of WSi2: PBEsol (480 eV, lengths × 0.9988) and RPBE (480 eV, lengths × 1.011). Lengths, charges and moments are r²SCAN's. A route is a chain of hops that carries the defect on without end, at least partly along the named direction, and its migration barrier is its highest point over that defect's lowest form. Forms with Si on the other element's site, beside an extra atom of that, were sought too, and a barrier counts from one if it's lowest. Hops to them weren't sought systematically, though any that turned up count, and that atom wasn't followed away. The clean interface has the crystal's composition, and a strongly bound defect may mean that a real one doesn't. Each migration barrier counts from the lowest state in its own cell, so where the interface binds the mover it can have a higher one than the crystal and still carry more.", "known_errors": "In random cases without a gap, a second search, twice as hard and on another potential, changed the easiest direction's value by 0.03 eV on average (2% of the mean value), and by over 0.1 eV in 4 of 32, and the other direction's by 0.02 eV on average (1% of the mean value), and by over 0.1 eV in 3 of 32. In tests, mostly of metals' grain boundaries, a new search in a cell of about twice the area changed the easiest direction's value by 0.15 eV on average (8% of the mean value), and by over 0.1 eV in 7 of 12, and the other direction's by 0.13 eV on average (6% of the mean value), and by over 0.1 eV in 3 of 11. One ordered boundary or interface at 0 K isn't a real one, which is more disordered and has many routes. In MoSi2 and WSi2 a defect's energy can converge slowly with the cell's size. So a weak binding's sign may differ at a lower coverage. ", "lab_check": "This sort missed its lab check, of activation energies along wires' interfaces. Differences between liners or caps were off by 0.39 eV, or 128% of their measured size. Real liners and caps are often amorphous, and ours are crystals.", "clean_interface": {"method": "r²SCAN", "surface_cells_of_wire_and_partner": [4, 9], "angle_between_their_shortest_lattice_vectors_deg": 0.2, "wire_strain_percent": 0, "partner_principal_strains_percent": [1.2, 0.4], "wire_thickness_A": 14.3, "partner_thickness_A": 9.5, "wire_atoms_in_a_full_layer": 12, "wire_atoms_added_at_the_interface": 6, "wires_outer_layers": [{"atoms": 6, "spacing_from_the_partners_first_layer_A": 1.13}, {"atoms": 12, "spacing_from_the_partners_first_layer_A": 3.4}], "pairs_across_the_interface": {"Si-N": {"shortest_A": 1.7, "within_2.18_A": {"pairs_per_nm2": 12.7, "mean_A": 1.81}}, "Si-Ti": {"shortest_A": 2.63, "within_3.25_A": {"pairs_per_nm2": 14.1, "mean_A": 2.88}}, "W-N": {"shortest_A": 2.03, "within_2.8_A": {"pairs_per_nm2": 8.5, "mean_A": 2.15}}, "W-Ti": {"shortest_A": 2.76, "within_3.86_A": {"pairs_per_nm2": 8.5, "mean_A": 2.94}}}, "work_of_parting_one_layer_within_the_wire_J_m2": 4.5, "found_by": "learned potentials' searches over translations and the number of the wire's formula units, with the lowest forms relaxed in r²SCAN. The orientation and termination were chosen, and the interface was kept sharp."}, "in_the_perfect_crystal": [{"defect": "the Si interstitial", "searched": {"PET-MAD": {"starts": 91, "forms": 2, "paths": 101}, "r²SCAN": {"forms": 1, "paths": 1, "further_tops_looked_at": 4}}, "forms": [{"form": "A", "atoms_between_sites": ["Si"], "Si_atom_farthest_off_a_site": {"neighbours_A": {"Si": [2.17, 2.17, 2.17, 2.17], "W": [2.53, 2.53, 2.53, 2.53]}, "next_atom_beyond_those_A": 3.62, "Voronoi_volume_A3": 10.6, "from_the_nearest_Si_site_A": 1.74}, "host_atoms_well_off_their_sites": 1, "over_the_lowest_form_eV": {"r²SCAN": 0.0}}], "main_hops": [{"hop": 1, "between_forms": ["A", "A"], "atoms_that_move_A": [["Si", 1.36], ["Si", 1.36]], "Si_at_the_top": {"neighbours_A": {"Si": [2.22, 2.23, 2.23, 2.34], "W": [2.41, 2.41, 2.52]}, "next_atom_beyond_those_A": 3.05, "Voronoi_volume_A3": 11.6}, "top_over_its_two_ends_eV": {"r²SCAN": [0.44, 0.44]}, "top_over_the_lowest_form_eV": {"r²SCAN": 0.44}}], "lowest_route_in_any_direction": {"hops_in_a_repeat": 1, "repeat_A": 3.21, "highest_hop": 1, "migration_barrier_eV": {"r²SCAN": 0.44, "PBEsol": 0.43, "RPBE": 0.4}}}], "at_the_interface": [{"defect": "the Si interstitial", "searched": {"PET-MAD": {"starts": 396, "forms": 45, "paths": 651}, "r²SCAN": {"forms": 14, "paths": 10, "further_tops_looked_at": 16}}, "forms": [{"form": "A", "atoms_between_sites": ["Si"], "Si_atom_farthest_off_a_site": {"height_A": 0.26, "neighbours_A": {"N": [1.81, 1.82, 1.9]}, "next_atom_beyond_those_A": 2.65, "Voronoi_volume_A3": 11.7, "from_the_nearest_Si_site_A": 2.39, "Bader_charge_e": 2.01}, "host_atoms_well_off_their_sites": 1, "over_the_lowest_form_eV": {"r²SCAN": 0.0}}, {"form": "B", "atoms_between_sites": ["Si"], "Si_atom_farthest_off_a_site": {"height_A": 0.1, "neighbours_A": {"N": [1.77, 1.78]}, "next_atom_beyond_those_A": 2.43, "Voronoi_volume_A3": 13.1, "from_the_nearest_Si_site_A": 2.09, "Bader_charge_e": 1.69}, "host_atoms_well_off_their_sites": 1, "over_the_lowest_form_eV": {"r²SCAN": 0.1}}, {"form": "C", "atoms_between_sites": ["Si"], "Si_atom_farthest_off_a_site": {"height_A": 0.41, "neighbours_A": {"N": [1.81, 1.83, 1.83]}, "next_atom_beyond_those_A": 2.31, "Voronoi_volume_A3": 11.4, "from_the_nearest_Si_site_A": 2.46, "Bader_charge_e": 1.82}, "host_atoms_well_off_their_sites": 1, "over_the_lowest_form_eV": {"r²SCAN": 0.2}}, {"form": "D", "atoms_between_sites": ["Si"], "Si_atom_farthest_off_a_site": {"height_A": 0.23, "neighbours_A": {"N": [1.86, 1.88, 1.98]}, "next_atom_beyond_those_A": 2.48, "Voronoi_volume_A3": 12.3, "from_the_nearest_Si_site_A": 2.11, "Bader_charge_e": 1.88}, "host_atoms_well_off_their_sites": 1, "over_the_lowest_form_eV": {"r²SCAN": 0.26}}, {"form": "E", "atoms_between_sites": ["Si", "Si"], "Si_atom_farthest_off_a_site": {"height_A": -0.15, "neighbours_A": {"N": [1.78]}, "next_atom_beyond_those_A": 2.36, "Voronoi_volume_A3": 14.3, "from_the_nearest_Si_site_A": 1.54, "Bader_charge_e": 0.75}, "host_atoms_well_off_their_sites": 2, "over_the_lowest_form_eV": {"r²SCAN": 0.29}}, {"form": "F", "atoms_between_sites": ["Si", "Si"], "Si_atom_farthest_off_a_site": {"height_A": -0.21, "neighbours_A": {"N": [1.72]}, "next_atom_beyond_those_A": 2.37, "Voronoi_volume_A3": 13.4, "from_the_nearest_Si_site_A": 1.83, "Bader_charge_e": 0.66}, "host_atoms_well_off_their_sites": 2, "over_the_lowest_form_eV": {"r²SCAN": 0.33}}, {"form": "G", "atoms_between_sites": ["Si", "Si"], "Si_atom_farthest_off_a_site": {"height_A": -0.39, "neighbours_A": {"N": [1.75]}, "next_atom_beyond_those_A": 2.24, "Voronoi_volume_A3": 14.6, "from_the_nearest_Si_site_A": 2.1, "Bader_charge_e": 0.53}, "host_atoms_well_off_their_sites": 2, "over_the_lowest_form_eV": {"r²SCAN": 0.36}}, {"form": "H", "atoms_between_sites": ["Si", "Si"], "Si_atom_farthest_off_a_site": {"height_A": 0.08, "neighbours_A": {"N": [1.77, 1.79]}, "next_atom_beyond_those_A": 2.44, "Voronoi_volume_A3": 13.1, "from_the_nearest_Si_site_A": 1.58, "Bader_charge_e": 1.66}, "host_atoms_well_off_their_sites": 2, "over_the_lowest_form_eV": {"r²SCAN": 0.39}}, {"form": "I", "atoms_between_sites": ["Si"], "Si_atom_farthest_off_a_site": {"height_A": -0.39, "neighbours_A": {"N": [1.77]}, "next_atom_beyond_those_A": 2.26, "Voronoi_volume_A3": 14.2, "from_the_nearest_Si_site_A": 2.09, "Bader_charge_e": 0.49}, "host_atoms_well_off_their_sites": 1, "over_the_lowest_form_eV": {"r²SCAN": 0.45}}, {"form": "J", "atoms_between_sites": ["Si", "Si"], "Si_atom_farthest_off_a_site": {"height_A": -0.19, "neighbours_A": {"N": [1.8]}, "next_atom_beyond_those_A": 2.36, "Voronoi_volume_A3": 14.0, "from_the_nearest_Si_site_A": 1.76, "Bader_charge_e": 0.82}, "host_atoms_well_off_their_sites": 2, "over_the_lowest_form_eV": {"r²SCAN": 0.81}}, {"form": "K", "atoms_between_sites": ["Si"], "Si_atom_farthest_off_a_site": {"height_A": -0.27, "neighbours_A": {"N": [1.79]}, "next_atom_beyond_those_A": 2.3, "Voronoi_volume_A3": 12.7, "from_the_nearest_Si_site_A": 2.03, "Bader_charge_e": 0.22}, "host_atoms_well_off_their_sites": 1, "over_the_lowest_form_eV": {"r²SCAN": 0.87}}, {"form": "L", "atoms_between_sites": ["Si"], "Si_atom_farthest_off_a_site": {"height_A": -0.28, "neighbours_A": {"N": [1.79]}, "next_atom_beyond_those_A": 2.29, "Voronoi_volume_A3": 12.9, "from_the_nearest_Si_site_A": 2.02, "Bader_charge_e": 0.25}, "host_atoms_well_off_their_sites": 1, "over_the_lowest_form_eV": {"r²SCAN": 0.93}}], "main_hops": [{"hop": 1, "between_forms": ["D", "I"], "atoms_that_move_A": [["Si", 1.41]], "Si_at_the_top": {"height_A": -0.14, "neighbours_A": {"N": [1.81]}, "next_atom_beyond_those_A": 2.29, "Voronoi_volume_A3": 13.9, "Bader_charge_e": 0.85}, "top_over_its_two_ends_eV": {"r²SCAN": [0.66, 0.47]}, "top_over_the_lowest_form_eV": {"r²SCAN": 0.92}}, {"hop": 2, "between_forms": ["F", "L"], "atoms_that_move_A": [["Si", 1.52]], "Si_at_the_top": {"height_A": 0.1, "neighbours_A": {"N": [1.66]}, "next_atom_beyond_those_A": 2.25, "Voronoi_volume_A3": 14.0, "Bader_charge_e": 1.28}, "top_over_its_two_ends_eV": {"r²SCAN": [0.69, 0.09]}, "top_over_the_lowest_form_eV": {"r²SCAN": 1.02}}, {"hop": 3, "between_forms": ["L", "K"], "atoms_that_move_A": [["Si", 0.68]], "Si_at_the_top": {"height_A": 0.29, "neighbours_A": {"N": [1.7, 1.84]}, "next_atom_beyond_those_A": 2.33, "Voronoi_volume_A3": 12.6, "Bader_charge_e": 1.77}, "top_over_its_two_ends_eV": {"r²SCAN": [0.14, 0.2]}, "top_over_the_lowest_form_eV": {"r²SCAN": 1.06}}, {"hop": 4, "between_forms": ["J", "K"], "atoms_that_move_A": [["Si", 1.77], ["Si", 1.05]], "Si_at_the_top": {"height_A": -0.25, "neighbours_A": {"N": [1.88]}, "next_atom_beyond_those_A": 2.28, "Voronoi_volume_A3": 13.0, "Bader_charge_e": 0.61}, "top_over_its_two_ends_eV": {"r²SCAN": [0.43, 0.37]}, "top_over_the_lowest_form_eV": {"r²SCAN": 1.24}}], "lowest_route_along_[-111]": {"hops_in_a_repeat": 7, "repeat_A": {"[-111]": 4.57, "the normal to [-111]": 7.85}, "highest_hop": 4, "migration_barrier_eV": {"r²SCAN": 1.24, "PBEsol": 1.36, "RPBE": 1.13}}, "lowest_route_along_the_normal_to_[-111]": {"hops_in_a_repeat": 7, "repeat_A": {"[-111]": 4.57, "the normal to [-111]": 7.85}, "highest_hop": 4, "migration_barrier_eV": {"r²SCAN": 1.24, "PBEsol": 1.36, "RPBE": 1.13}}}], "result": {"in the perfect crystal": {"migration_barrier_eV": {"r²SCAN": 0.44, "PBEsol": 0.43, "RPBE": 0.4}}, "along [-111]": {"migration_barrier_eV": {"r²SCAN": 1.24, "PBEsol": 1.36, "RPBE": 1.13}}, "along the normal to [-111]": {"migration_barrier_eV": {"r²SCAN": 1.24, "PBEsol": 1.36, "RPBE": 1.13}}, "segregation_energy_eV_negative_if_bound": {"r²SCAN": -5.88, "PBEsol": -6.29, "RPBE": -5.56}, "easiest_top_over_the_lowest_state_in_the_perfect_crystal_eV": {"r²SCAN": -4.65, "PBEsol": -4.93, "RPBE": -4.43}, "easiest_direction_less_the_perfect_crystal_eV": {"r²SCAN": 0.8, "PBEsol": 0.93, "RPBE": 0.73}, "agreement": "The methods agree on the sign. In r²SCAN, PBEsol and RPBE the migration barrier is higher along the interface. They span 0.20 eV, or 22% of the largest.", "with_the_segregation_energy_counted": {"about": "That difference plus the segregation energy is the change in the activation energy of the flux that this defect carries, while it's dilute and in equilibrium with the perfect crystal. A strongly bound one soon fills its sites, and then gains less. Another defect may carry more.", "easiest_direction_less_the_perfect_crystal_eV": {"r²SCAN": -5.09, "PBEsol": -5.36, "RPBE": -4.83}, "agreement": "The methods agree on the sign. In r²SCAN, PBEsol and RPBE that flux has a lower activation energy along the interface. They span 0.53 eV, or 10% of the largest."}, "log10_rates": {"about": "The common logarithm of (kT/h) exp(−E/kT), per second, with that migration barrier as E. The prefactor is assumed, and entropies and correlation are left out, so it may be off by a few powers of ten. It's for a defect that is already there.", "at_100_C": {"easiest direction": {"r²SCAN": -3.9, "PBEsol": -5.5, "RPBE": -2.4, "spread": 3.1}, "perfect crystal": {"r²SCAN": 6.9, "PBEsol": 7.1, "RPBE": 7.5, "spread": 0.6}}, "at_400_C": {"easiest direction": {"r²SCAN": 3.9, "PBEsol": 3.0, "RPBE": 4.7, "spread": 1.7}, "perfect crystal": {"r²SCAN": 9.9, "PBEsol": 9.9, "RPBE": 10.2, "spread": 0.3}}}}, "structures": {"of": "the Si interstitial, at the interface, relaxed in r²SCAN", "cell_A": [[9.0291, 0.0, 0.0], [4.4596, 7.8509, 0.0], [0.211, 0.8546, 23.8092]], "interface_at_z_A": 11.9, "symbols": "W W W W Ti Ti Ti Ti Ti Ti Ti Ti Ti N N N N N N N N N Si Si Si Si Si Si Si Si W W W W W W W W W W W W W W W W W W W W N N N N N N N N N Ti Ti Ti Ti Ti Ti Ti Ti Ti N N N N N N N N N Ti Ti Ti Ti Ti Ti Ti Ti Ti N N N N N N N N N W W Si Si Si Si Si Si Si Si Si Si Si Si Si Si Si Si Si Si Si Si Si Si Si Si Si Si Si Si Si Si Si Si Si Si Si Si Si Si Si Si Si Si Si Si Si", "lowest_form_A": [[5.16, 8.27, 22.36], [9.8, 8.27, 22.39], [2.99, 4.46, 22.41], [7.52, 4.4, 22.0], [7.49, 6.1, 19.29], [4.54, 0.87, 19.38], [6.02, 3.5, 19.3], [10.52, 6.14, 19.3], [7.53, 0.86, 19.29], [9.01, 3.5, 19.26], [4.46, 6.13, 19.27], [1.49, 0.87, 19.35], [3.0, 3.52, 19.43], [8.99, 5.24, 20.44], [10.48, 7.89, 20.37], [7.53, 2.65, 20.51], [3.0, 5.22, 20.35], [4.51, 7.88, 20.36], [1.38, 2.68, 20.33], [6.01, 5.26, 20.5], [7.47, 7.74, 20.33], [4.6, 2.68, 20.39], [2.98, 1.75, 22.56], [9.95, 3.0, 22.07], [7.52, 1.8, 22.16], [5.14, 3.01, 22.13], [5.26, 5.67, 22.16], [12.0, 7.0, 22.52], [9.71, 5.66, 22.11], [7.5, 7.18, 22.07], [6.15, 5.49, 0.74], [10.65, 5.5, 0.82], [3.94, 1.59, 0.81], [8.43, 1.58, 0.74], [7.31, 3.56, 3.02], [2.79, 3.55, 3.04], [9.53, 7.49, 3.04], [5.02, 7.48, 3.04], [8.46, 1.62, 5.3], [3.95, 1.62, 5.31], [10.69, 5.53, 5.3], [6.18, 5.53, 5.3], [5.04, 7.52, 7.54], [9.56, 7.5, 7.54], [2.8, 3.58, 7.59], [7.32, 3.58, 7.6], [6.22, 5.66, 9.78], [10.69, 5.54, 9.84], [3.98, 1.59, 9.82], [8.47, 1.59, 9.79], [4.42, 2.35, 13.25], [6.14, 5.25, 13.16], [7.56, 7.72, 13.09], [7.64, 2.52, 13.19], [8.9, 5.37, 12.9], [10.26, 7.78, 12.98], [1.54, 2.54, 13.29], [11.8, 5.38, 13.18], [4.36, 7.94, 13.3], [2.91, 1.75, 14.46], [4.42, 4.32, 14.33], [5.87, 7.05, 14.4], [6.03, 1.77, 14.44], [7.54, 4.22, 14.37], [8.95, 6.98, 14.56], [9.1, 1.76, 14.54], [10.53, 4.31, 14.48], [12.02, 6.95, 14.42], [4.5, 0.86, 15.63], [5.99, 3.48, 15.56], [7.46, 6.08, 15.59], [7.5, 0.86, 15.63], [9.0, 3.5, 15.66], [10.48, 6.11, 15.64], [1.52, 0.83, 15.67], [3.0, 3.48, 15.62], [4.46, 6.09, 15.56], [7.47, 7.85, 16.87], [4.51, 2.59, 16.83], [6.0, 5.22, 16.77], [10.48, 7.84, 16.87], [7.5, 2.62, 16.83], [8.98, 5.22, 16.83], [4.45, 7.85, 16.85], [1.5, 2.6, 16.86], [2.97, 5.25, 16.84], [8.98, 6.98, 18.06], [6.01, 1.76, 18.07], [7.48, 4.36, 18.05], [12.0, 6.98, 18.1], [9.02, 1.75, 18.06], [10.52, 4.37, 18.06], [5.97, 6.96, 18.04], [3.02, 1.75, 18.1], [4.5, 4.36, 18.05], [2.98, 3.57, 12.08], [9.35, 3.49, 11.94], [8.41, 6.79, 0.75], [1.66, 0.26, 0.82], [3.9, 6.82, 0.79], [6.18, 0.28, 0.75], [6.2, 2.9, 0.68], [3.91, 4.19, 0.76], [10.67, 2.91, 0.75], [8.39, 4.18, 0.61], [9.55, 4.86, 3.03], [7.28, 6.16, 3.01], [5.06, 4.87, 3.0], [11.78, 6.16, 3.03], [7.34, 0.95, 3.0], [5.06, 2.25, 3.04], [2.83, 0.95, 3.04], [9.56, 2.25, 3.01], [1.69, 2.92, 5.3], [8.43, 4.22, 5.3], [6.2, 2.92, 5.28], [3.92, 4.22, 5.3], [3.91, 6.84, 5.3], [6.2, 0.3, 5.29], [8.43, 6.85, 5.28], [1.69, 0.3, 5.3], [2.84, 0.97, 7.59], [9.59, 2.28, 7.57], [7.34, 0.97, 7.55], [5.08, 2.28, 7.61], [5.07, 4.89, 7.56], [11.82, 6.2, 7.58], [9.58, 4.89, 7.59], [7.31, 6.22, 7.54], [8.48, 6.9, 9.84], [6.15, 8.16, 9.84], [3.96, 6.89, 9.83], [10.71, 8.13, 9.78], [6.24, 2.86, 10.05], [3.93, 4.3, 9.81], [1.74, 2.83, 9.9], [8.39, 4.3, 9.79], [4.38, 0.88, 12.21], [5.43, 4.39, 11.72], [10.46, 6.15, 12.19], [8.21, 1.17, 12.15], [7.34, 6.17, 12.16]], "top_of_the_easiest_route_A": [[5.16, 8.27, 22.36], [9.8, 8.27, 22.39], [2.99, 4.46, 22.41], [7.52, 4.4, 22.0], [7.49, 6.1, 19.29], [4.54, 0.87, 19.38], [6.02, 3.5, 19.3], [10.52, 6.14, 19.3], [7.53, 0.86, 19.29], [9.01, 3.5, 19.26], [4.46, 6.13, 19.27], [1.49, 0.87, 19.35], [3.0, 3.52, 19.43], [8.99, 5.24, 20.44], [10.48, 7.89, 20.37], [7.53, 2.65, 20.51], [3.0, 5.22, 20.35], [4.51, 7.88, 20.36], [1.38, 2.68, 20.33], [6.01, 5.26, 20.5], [7.47, 7.74, 20.33], [4.6, 2.68, 20.39], [2.98, 1.75, 22.56], [9.95, 3.0, 22.07], [7.52, 1.8, 22.16], [5.14, 3.01, 22.13], [5.26, 5.67, 22.16], [12.0, 7.0, 22.52], [9.71, 5.66, 22.11], [7.5, 7.18, 22.07], [6.15, 5.47, 0.73], [10.65, 5.48, 0.81], [3.93, 1.57, 0.8], [8.42, 1.56, 0.73], [7.29, 3.52, 3.0], [2.78, 3.51, 3.02], [9.52, 7.45, 3.02], [5.0, 7.44, 3.03], [8.43, 1.56, 5.28], [3.92, 1.56, 5.28], [10.67, 5.47, 5.28], [6.16, 5.47, 5.27], [5.0, 7.46, 7.52], [9.53, 7.43, 7.52], [2.78, 3.51, 7.57], [7.31, 3.5, 7.57], [6.12, 5.52, 9.64], [10.64, 5.5, 9.88], [3.94, 1.49, 9.79], [8.46, 1.52, 9.78], [4.48, 2.46, 13.23], [6.01, 5.15, 13.24], [7.58, 7.94, 13.29], [7.54, 2.54, 13.07], [9.17, 5.27, 13.2], [10.26, 7.81, 12.97], [1.56, 2.59, 13.33], [11.86, 5.42, 13.26], [4.39, 7.95, 13.3], [2.95, 1.78, 14.48], [4.45, 4.32, 14.4], [6.06, 7.06, 14.26], [5.99, 1.79, 14.47], [7.55, 4.43, 14.4], [8.95, 6.94, 14.46], [9.11, 1.77, 14.57], [10.56, 4.35, 14.48], [12.07, 6.97, 14.48], [4.53, 0.88, 15.65], [6.01, 3.49, 15.6], [7.47, 6.13, 15.59], [7.51, 0.89, 15.62], [9.01, 3.53, 15.65], [10.51, 6.14, 15.67], [1.52, 0.86, 15.65], [3.03, 3.51, 15.68], [4.49, 6.13, 15.59], [7.48, 7.84, 16.83], [4.5, 2.64, 16.89], [6.01, 5.25, 16.77], [10.52, 7.89, 16.87], [7.52, 2.62, 16.84], [8.98, 5.26, 16.82], [4.46, 7.89, 16.85], [1.53, 2.65, 16.88], [2.97, 5.24, 16.87], [8.99, 6.99, 18.06], [6.02, 1.77, 18.08], [7.48, 4.38, 18.06], [12.0, 6.99, 18.1], [9.03, 1.76, 18.07], [10.52, 4.38, 18.07], [5.99, 6.97, 18.04], [3.02, 1.76, 18.1], [4.51, 4.38, 18.07], [3.07, 3.65, 12.08], [9.44, 3.53, 11.95], [8.41, 6.77, 0.74], [1.65, 0.24, 0.81], [3.89, 6.8, 0.78], [6.18, 0.26, 0.74], [6.19, 2.88, 0.66], [3.91, 4.17, 0.75], [10.66, 2.89, 0.74], [8.38, 4.16, 0.6], [9.54, 4.82, 3.01], [7.26, 6.12, 2.99], [5.04, 4.83, 2.98], [11.77, 6.12, 3.01], [7.32, 0.92, 2.98], [5.05, 2.21, 3.02], [2.81, 0.91, 3.02], [9.54, 2.21, 2.99], [1.66, 2.86, 5.28], [8.41, 4.16, 5.27], [6.19, 2.87, 5.26], [3.89, 4.16, 5.28], [3.89, 6.79, 5.28], [6.18, 0.24, 5.27], [8.41, 6.79, 5.26], [1.67, 0.24, 5.27], [2.8, 0.89, 7.56], [9.57, 2.21, 7.55], [7.31, 0.89, 7.53], [5.03, 2.19, 7.53], [5.03, 4.83, 7.52], [11.78, 6.12, 7.57], [9.57, 4.83, 7.56], [7.29, 6.16, 7.49], [8.38, 6.81, 9.82], [6.13, 8.06, 9.8], [3.9, 6.82, 9.8], [10.65, 8.04, 9.78], [6.11, 2.73, 9.76], [3.95, 4.14, 9.79], [1.73, 2.76, 9.92], [8.38, 4.33, 9.76], [4.34, 0.9, 12.26], [10.46, 6.14, 12.26], [8.3, 1.13, 12.12], [5.08, 5.18, 11.77], [6.98, 3.64, 11.65]]}, "run_times": ["search for forms and paths on the learned potential PET-MAD (142 atoms): 4,594 s on 16 vCPUs (AMD EPYC).", "r²SCAN relaxations of forms, paths and saddles in the DFT code, 33 runs (82 to 142 atoms): 206 to 9,787 s each on 8 vCPUs (AMD EPYC, Intel Xeon).", "search for forms and paths on the learned potential PET-MAD, 16 runs (82 to 142 atoms): 3 to 1,771 s each on 8 vCPUs (AMD EPYC, Intel Xeon).", "r²SCAN single point, with a search for lower electronic states, in the DFT code, 16 runs (142 atoms): 480 to 1,353 s each on 16 vCPUs (AMD EPYC, AMD EPYC 9755, Intel Xeon, Intel Xeon 6975P-C, Intel Xeon Platinum 8259CL).", "PBEsol stresses of the perfect crystal, for its lattice, in the DFT code (3 atoms): 22 s on 16 vCPUs (AMD EPYC).", "PBEsol single point, with a search for lower electronic states, in the DFT code, 2 runs (142 atoms): 288 to 333 s each on 16 vCPUs (Intel Xeon).", "RPBE stresses of the perfect crystal, for its lattice, in the DFT code (3 atoms): 25 s on 16 vCPUs (AMD EPYC).", "RPBE single point, with a search for lower electronic states, in the DFT code, 2 runs (142 atoms): 436 to 631 s each on 16 vCPUs (Intel Xeon).", "r²SCAN single point, with a search for lower electronic states, in the DFT code, 3 runs (141 to 433 atoms): 39 to 51 s each on one H100.", "PBEsol single point, with a search for lower electronic states, in the DFT code (141 atoms): 24 s on one H200.", "RPBE single point, with a search for lower electronic states, in the DFT code, 3 runs (141 to 433 atoms): 20 to 31 s each on one H100.", "r²SCAN single point, with a search for lower electronic states, in the DFT code, 5 runs (81 to 82 atoms): 164 to 473 s each on 8 vCPUs (AMD EPYC, Intel Xeon).", "PBEsol single point, with a search for lower electronic states, in the DFT code, 5 runs (81 to 82 atoms): 87 to 266 s each on 8 vCPUs (AMD EPYC, Intel Xeon).", "RPBE single point, with a search for lower electronic states, in the DFT code, 5 runs (81 to 82 atoms): 87 to 230 s each on 8 vCPUs (AMD EPYC, Intel Xeon).", "r²SCAN relaxation (82 atoms): 42 s on 8 vCPUs (AMD EPYC).", "r²SCAN relaxation (433 atoms): 20 s on one H100.", "PBEsol single point, with a search for lower electronic states, in the DFT code, 2 runs (432 to 433 atoms): 28 to 29 s each on one H100."]}